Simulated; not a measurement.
{"material": "amorphous Si₉₀Ta₁₀ oxide", "family": "silicate, aluminate and oxynitride glasses", "design": {"Al": 0, "Mg": 0, "Sr": 0, "La": 0, "Y": 0, "Sc": 0, "Ta": 10, "Ti": 0, "nitrogen": 0}, "nominal_atomic_percent": {"Si": 29.51, "Ta": 3.28, "O": 67.21}, "method": "One small cell of this glass, which a learned potential quenched from the melt. r²SCAN in the DFT code relaxed the atoms without spin, in a cell whose volume the potential had set, and HSE06 was run on the result. A gap lies between a cell's highest filled and lowest empty levels at Γ, so tail and defect states count. The formation energy is from the elements' crystals and O₂ and N₂ molecules, with no correction. The quench is many orders of magnitude faster than any real melt's, and the glass has no hydrogen or pores, so a deposited film may be denser or lighter. This composition may crystallise or unmix when it is really melted.", "check_against_measurements": "None of these values has been checked against measurements.", "atoms_in_the_cell": {"O": 53, "Si": 24, "Ta": 2}, "shows_crystalline_order": false, "formation_energy_ev_per_atom": -2.91, "r2scan_gap_ev": 5.061, "hse06_gap_ev": 6.262, "relaxation": {"converged": true, "steps": 7, "energy_change_ev": -0.08, "largest_force_left_ev_per_angstrom": 0.032}, "structure_from_the_learned_potential": {"cubic_cell_side_angstrom": 10.694, "positions_angstrom": {"O": [[6.835, 1.399, 5.155], [4.87, 2.325, 0.588], [9.409, 0.679, 9.995], [10.024, 7.368, 0.793], [6.795, 3.1, 3.164], [1.526, 9.213, 6.036], [9.031, 1.835, 3.867], [4.428, 9.162, 7.536], [5.854, 9.136, 9.551], [0.21, 4.743, 8.043], [0.925, 9.858, 10.402], [3.494, 7.352, 6.041], [7.256, 0.401, 2.737], [1.167, 6.434, 9.709], [4.265, 1.027, 5.464], [5.862, 9.632, 5.343], [5.188, 6.637, 9.309], [3.479, 3.184, 6.706], [4.405, 0.548, 9.428], [8.713, 4.739, 2.621], [3.328, 8.614, 10.438], [6.294, 5.757, 2.599], [0.033, 0.597, 5.449], [6.085, 0.449, 7.464], [5.473, 4.827, 6.887], [3.844, 7.175, 2.702], [1.647, 7.357, 4.211], [5.463, 7.25, 0.814], [1.189, 6.802, 6.949], [9.321, 8.829, 9.5], [5.522, 10.465, 1.042], [10.019, 3.312, 6.116], [5.512, 7.088, 4.523], [10.587, 4.794, 0.709], [0.172, 3.287, 2.929], [8.214, 4.833, 7.36], [1.603, 6.425, 1.677], [9.146, 2.732, 0.842], [0.051, 10.346, 7.94], [1.944, 2.309, 4.779], [7.116, 2.227, 9.952], [2.99, 0.341, 0.863], [6.203, 8.615, 2.752], [7.981, 9.158, 1.025], [2.939, 5.191, 8.157], [2.132, 0.914, 6.999], [7.331, 5.016, 4.938], [1.976, 8.935, 2.022], [6.286, 4.605, 0.075], [7.758, 6.801, 10.355], [9.302, 2.909, 8.744], [4.844, 3.465, 8.955], [6.758, 6.993, 6.811]], "Si": [[2.968, 1.864, 5.969], [6.952, 5.386, 6.481], [5.797, 3.148, 10.215], [2.27, 9.602, 0.571], [5.74, 0.475, 5.86], [5.211, 10.216, 8.482], [4.185, 4.224, 7.695], [8.729, 8.052, 0.097], [4.465, 0.773, 0.351], [1.939, 7.675, 5.795], [7.253, 4.669, 3.344], [7.445, 1.685, 3.684], [2.275, 7.47, 2.702], [4.804, 8.027, 10.148], [6.76, 9.827, 1.878], [9.829, 3.868, 1.8], [8.748, 2.15, 10.067], [5.463, 7.168, 2.877], [9.584, 3.97, 7.575], [0.502, 6.272, 0.505], [1.421, 5.798, 8.218], [10.299, 10.129, 9.468], [6.285, 6.174, 10.494], [0.921, 10.58, 6.616]], "Ta": [[10.681, 2.349, 4.646], [5.283, 7.995, 6.12]]}}, "structure_relaxed_by_dft": {"cubic_cell_side_angstrom": 10.694, "positions_angstrom": {"O": [[6.753, 1.393, 5.121], [4.901, 2.308, 0.592], [9.412, 0.67, 9.998], [10.032, 7.37, 0.792], [6.752, 3.107, 3.142], [1.53, 9.217, 6.016], [8.968, 1.908, 3.93], [4.432, 9.138, 7.541], [5.874, 9.147, 9.545], [0.213, 4.765, 8.035], [0.935, 9.853, 10.386], [3.497, 7.341, 6.009], [7.273, 0.424, 2.703], [1.181, 6.431, 9.717], [4.213, 0.97, 5.462], [5.867, 9.601, 5.369], [5.199, 6.65, 9.335], [3.52, 3.118, 6.767], [4.401, 0.539, 9.427], [8.7, 4.727, 2.604], [3.355, 8.621, 10.464], [6.301, 5.771, 2.591], [0.023, 0.598, 5.44], [6.044, 0.457, 7.457], [5.467, 4.819, 6.873], [3.844, 7.203, 2.707], [1.629, 7.365, 4.205], [5.504, 7.28, 0.829], [1.201, 6.827, 6.96], [9.323, 8.824, 9.498], [5.521, 10.445, 1.024], [10.041, 3.342, 6.106], [5.547, 7.1, 4.515], [10.581, 4.796, 0.704], [0.163, 3.272, 2.922], [8.205, 4.804, 7.359], [1.605, 6.415, 1.684], [9.152, 2.742, 0.825], [0.033, 10.328, 7.927], [1.92, 2.364, 4.852], [7.139, 2.246, 9.934], [2.989, 0.352, 0.868], [6.192, 8.652, 2.786], [7.97, 9.142, 1.014], [2.946, 5.191, 8.138], [2.113, 0.897, 7.007], [7.323, 4.994, 4.931], [1.963, 8.94, 2.016], [6.311, 4.606, 0.093], [7.772, 6.79, 10.342], [9.343, 2.899, 8.732], [4.865, 3.489, 8.981], [6.778, 6.97, 6.811]], "Si": [[2.956, 1.846, 5.993], [6.954, 5.372, 6.47], [5.816, 3.149, 10.229], [2.272, 9.613, 0.576], [5.697, 0.446, 5.854], [5.196, 10.203, 8.473], [4.197, 4.219, 7.706], [8.732, 8.042, 0.09], [4.465, 0.765, 0.345], [1.944, 7.68, 5.787], [7.244, 4.663, 3.332], [7.404, 1.701, 3.679], [2.265, 7.48, 2.703], [4.832, 8.05, 10.165], [6.764, 9.833, 1.873], [9.831, 3.863, 1.797], [8.773, 2.156, 10.053], [5.467, 7.19, 2.873], [9.595, 3.975, 7.562], [0.506, 6.268, 0.512], [1.429, 5.81, 8.215], [10.3, 10.118, 9.46], [6.29, 6.178, 10.511], [0.911, 10.577, 6.604]], "Ta": [[10.672, 2.352, 4.649], [5.284, 7.964, 6.124]]}}, "run_times": ["a learned potential's quench at 7 K/ps in LAMMPS, 4 melts to a run, 4 runs (399 to 400 atoms): 3,918 to 4,091 s each on 4 vCPUs (AMD EPYC).", "a learned potential's quench of 6 small cells in LAMMPS (79 atoms): 234 s on 4 vCPUs (AMD EPYC).", "r²SCAN relaxation, 6 runs (79 to 80 atoms): 27 to 50 s each on 16 vCPUs (AMD EPYC, Intel Xeon).", "r²SCAN single point, 6 runs (79 to 80 atoms): 5 to 23 s each on 16 vCPUs (AMD EPYC, Intel Xeon).", "HSE06 single point, 6 runs (79 to 80 atoms): 12 to 24 s each on 16 vCPUs (AMD EPYC)."]}